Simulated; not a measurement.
{"series": "Wet etching by OH⁻, with 2 further water molecules: M(OH)₂(H₂O)–AsH₂", "what_changes": "the element M", "about": "These values are gathered from the members' own records, and the series may have further members that aren't given here. A pair of members is compared in the methods that have both. The methods disagree on it if two put it in opposite orders, each by more than any stated margin, and it's otherwise too close to tell if one is within that margin. Signs are counted likewise. A percentage is null where the mean size is within the margin. Agreement between methods doesn't show that they're right.", "quantities": [{"quantity": "the free-energy barrier at 25 °C, in kJ/mol, as the largest rise from the separate reactants, their complex or an intermediate", "methods_and_checks": ["Each cluster is a free molecule, whose name gives the bond that breaks after a dash, or as atoms 1 and 2 of its SMILES, and one step's rate isn't a film's etch rate. The functionals' values are def2-TZVPD single points by PySCF 2.15.1, in SMD water unless another continuum is named, on B3LYP-D4's structures, which a learned potential proposed, and with B3LYP-D4's vibrations. Any CCSD(T) is Psi4 1.11's DLPNO, with MP2's correction to the basis limit and ωB97M-V's solvation. The separate reactants are the cluster alone, and the etchant with its waters, each at 1 mol/L but for water, which is pure. Every method's barrier is along the path whose top is the lowest found by ωB97M-V, though it may start from a minimum beside that path, and every method's highest free energy is on that same path, which needn't be the lowest by the other methods. These calculations missed their check against measurements. ωB97M-V's barriers are 13 kJ/mol (17%) off on average for molecules in water, and order 49 of 53 clearly different pairs rightly, but its differences are about as far off as the measured ones are large. Against films' etch rates it's 27 kJ/mol (30%) off for Si, Ge and their compounds, and 44 (54%) too low for metals' oxides. It orders only 24 of 35 clear pairs of films rightly, and wrongly makes nitride faster than silica in dilute HF, and Ge slower than Si in H₂O₂.", "A metal starts with at most four neighbours here, fewer than it has in many solids, and so may react far more easily than its film. Its levels include its uptake of water, which is taken to be fast, so they aren't like for like with a nonmetal's. It can take up only the case's own few waters, which it shares with any second metal, so it may still have too few.", "Water's own path also runs in such a bath, so a barrier above water's doesn't mean that this etchant slows the step."], "members": [{"member": "Ga(OH)₂(H₂O)–AsH₂", "note": "Hydrolysis.", "ωB97M-V": 87.8, "PBE0-D3(BJ)": 90.2, "r²SCAN-D4": 87.1, "LC-ωPBE-D3(BJ)": 91.5, "ωB97M-V in C-PCM": 87.0}, {"member": "In(OH)₂(H₂O)–AsH₂", "note": "Hydrolysis. Its record lists a doubt.", "ωB97M-V": 111.7, "PBE0-D3(BJ)": 117.7, "r²SCAN-D4": 106.0, "LC-ωPBE-D3(BJ)": 109.3, "ωB97M-V in C-PCM": 110.0}], "agreement": {"margin": 4.0, "all methods": {"on_each_member's_sign": {"agree": 2, "disagree": 0}, "on_each_pair's_order": {"agree": 1, "disagree": 0}}, "PBE0-D3(BJ) against ωB97M-V": {"on_each_member's_sign": {"agree": 2, "disagree": 0}, "on_each_pair's_order": {"agree": 1, "disagree": 0}, "mean_difference": 4.2, "mean_absolute_difference_as_percent_of_the_mean_size": 4.2, "mean_absolute_difference_in_changes_between_members_as_percent_of_their_mean_size": 15.1}, "r²SCAN-D4 against ωB97M-V": {"on_each_member's_sign": {"agree": 2, "disagree": 0}, "on_each_pair's_order": {"agree": 1, "disagree": 0}, "mean_difference": -3.2, "mean_absolute_difference_as_percent_of_the_mean_size": 3.2, "mean_absolute_difference_in_changes_between_members_as_percent_of_their_mean_size": 20.9}, "LC-ωPBE-D3(BJ) against ωB97M-V": {"on_each_member's_sign": {"agree": 2, "disagree": 0}, "on_each_pair's_order": {"agree": 1, "disagree": 0}, "mean_difference": 0.65, "mean_absolute_difference_as_percent_of_the_mean_size": 3.1, "mean_absolute_difference_in_changes_between_members_as_percent_of_their_mean_size": 25.5}, "ωB97M-V in C-PCM against ωB97M-V": {"on_each_member's_sign": {"agree": 2, "disagree": 0}, "on_each_pair's_order": {"agree": 1, "disagree": 0}, "mean_difference": -1.25, "mean_absolute_difference_as_percent_of_the_mean_size": 1.3, "mean_absolute_difference_in_changes_between_members_as_percent_of_their_mean_size": 3.8}}}, {"quantity": "the path's highest free energy above the separate reactants at 25 °C, in kJ/mol", "methods_and_checks": ["Each cluster is a free molecule, whose name gives the bond that breaks after a dash, or as atoms 1 and 2 of its SMILES, and one step's rate isn't a film's etch rate. The functionals' values are def2-TZVPD single points by PySCF 2.15.1, in SMD water unless another continuum is named, on B3LYP-D4's structures, which a learned potential proposed, and with B3LYP-D4's vibrations. Any CCSD(T) is Psi4 1.11's DLPNO, with MP2's correction to the basis limit and ωB97M-V's solvation. The separate reactants are the cluster alone, and the etchant with its waters, each at 1 mol/L but for water, which is pure. Every method's barrier is along the path whose top is the lowest found by ωB97M-V, though it may start from a minimum beside that path, and every method's highest free energy is on that same path, which needn't be the lowest by the other methods. These calculations missed their check against measurements. ωB97M-V's barriers are 13 kJ/mol (17%) off on average for molecules in water, and order 49 of 53 clearly different pairs rightly, but its differences are about as far off as the measured ones are large. Against films' etch rates it's 27 kJ/mol (30%) off for Si, Ge and their compounds, and 44 (54%) too low for metals' oxides. It orders only 24 of 35 clear pairs of films rightly, and wrongly makes nitride faster than silica in dilute HF, and Ge slower than Si in H₂O₂.", "A metal starts with at most four neighbours here, fewer than it has in many solids, and so may react far more easily than its film. Its levels include its uptake of water, which is taken to be fast, so they aren't like for like with a nonmetal's. It can take up only the case's own few waters, which it shares with any second metal, so it may still have too few.", "Water's own path also runs in such a bath, so a barrier above water's doesn't mean that this etchant slows the step."], "members": [{"member": "Ga(OH)₂(H₂O)–AsH₂", "ωB97M-V": 32.0, "PBE0-D3(BJ)": 32.0, "r²SCAN-D4": 26.3, "LC-ωPBE-D3(BJ)": 37.8, "ωB97M-V in C-PCM": 4.7}, {"member": "In(OH)₂(H₂O)–AsH₂", "ωB97M-V": 67.5, "PBE0-D3(BJ)": 70.9, "r²SCAN-D4": 56.9, "LC-ωPBE-D3(BJ)": 66.7, "ωB97M-V in C-PCM": 36.4}], "agreement": {"margin": 4.0, "all methods": {"on_each_member's_sign": {"agree": 2, "disagree": 0}, "on_each_pair's_order": {"agree": 1, "disagree": 0}}, "PBE0-D3(BJ) against ωB97M-V": {"on_each_member's_sign": {"agree": 2, "disagree": 0}, "on_each_pair's_order": {"agree": 1, "disagree": 0}, "mean_difference": 1.7, "mean_absolute_difference_as_percent_of_the_mean_size": 3.4, "mean_absolute_difference_in_changes_between_members_as_percent_of_their_mean_size": 9.6}, "r²SCAN-D4 against ωB97M-V": {"on_each_member's_sign": {"agree": 2, "disagree": 0}, "on_each_pair's_order": {"agree": 1, "disagree": 0}, "mean_difference": -8.15, "mean_absolute_difference_as_percent_of_the_mean_size": 16.4, "mean_absolute_difference_in_changes_between_members_as_percent_of_their_mean_size": 13.8}, "LC-ωPBE-D3(BJ) against ωB97M-V": {"on_each_member's_sign": {"agree": 2, "disagree": 0}, "on_each_pair's_order": {"agree": 1, "disagree": 0}, "mean_difference": 2.5, "mean_absolute_difference_as_percent_of_the_mean_size": 6.6, "mean_absolute_difference_in_changes_between_members_as_percent_of_their_mean_size": 18.6}, "ωB97M-V in C-PCM against ωB97M-V": {"on_each_member's_sign": {"agree": 2, "disagree": 0}, "on_each_pair's_order": {"agree": 1, "disagree": 0}, "mean_difference": -29.2, "mean_absolute_difference_as_percent_of_the_mean_size": 58.7, "mean_absolute_difference_in_changes_between_members_as_percent_of_their_mean_size": 10.7}}}]}